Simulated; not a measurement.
{"material": "P6₃/mmc Mg(0001) on P6₃/mmc InSe(0001)", "family": "metals on semiconductors and insulators", "design": {"substrate": "InSe", "film": "Mg", "fit": 1}, "method": "One abrupt interface between two stoichiometric slabs in vacuum, at 0 K, with the film strained to the substrate. Indices are on the axes of each space group's standard setting. Each crystal was relaxed beforehand in r²SCAN+rVV10 in VASP. The learned potential PET-MAD ranked its faces and endings, and with D3 chose the arrangement, and but for magnetic metals and some other magnets set the film's thinning and inner displacements and each slab's far face, which DFT holds as they are. r²SCAN+rVV10 in our DFT code (PAW, 480 eV, dipole correction) relaxed up to 6 Å on each side of the interface, and the same atoms of each slab alone, for up to three pairs of endings. The values are those of the pair with the highest work of separation less the cost of its two cuts, which is the potential's less what the bare slabs gain in DFT. Band edges are those of the unstrained bulk crystals in HSE06, plus any spin–orbit shift from r²SCAN in VASP, lined up by the atoms' potentials in each slab's middle, and followed to the interface along any field there.", "check_against_measurements": {"summary": "The barriers were compared with published measurements on 249 pairs, whatever face was measured and with a pair's two barriers related by its measured gap, and were 0.45 eV off for electrons and 0.53 for holes (root mean square), with the largest misses on wide gaps. Their differences between two substrates under one metal beat predicting none, though for electrons only narrowly without the gaps of over 5 eV, but those between two metals on one substrate didn't: they were 0.44 eV off against 0.38, though 70% of those measured at 0.2 eV or more had the right sign. The works were compared with those of 62 pairs, mostly from liquid drops on ceramics or glass and then raised by 28% (the median by which the solid metals' calculated surface energies exceed their liquids' measured surface tensions), and were 0.76 J/m² too high on average, most of all on nitrides, SiC and diamond, and their differences were worse than predicting none (1.04 against 0.54 J/m²). The dipole is unchecked. Where two metals' barriers were calculated to differ by 0.65 eV or more, the measured difference was typically a third of that, so a ranking of metals is the calculation's, and may not hold in real contacts. The 25 electron barriers that were calculated at 0.6 eV or less, with 1.5 eV or more for holes, were 0.5 eV too low on average. About a fifth of the library was added after this comparison: most of its magnets, ordered alloys and semimetals, every crystal of over 24 atoms, and those with Pr, Nd or a noble gas. Eleven electron barriers with those metals, seven of them Cr's, were then 0.77 eV off, or 0.43 without Cr on BN, which was 2.2 eV too low. Three more were stopped unfinished.", "properties": {"electron barrier": {"bar": "missed, with an error in a change of substrate of 0.63 eV, against a bar of 0.40 and 1.31 for predicting no change", "least_change_taken_as_resolved": "0.65 eV"}, "hole barrier": {"bar": "missed, with an error in a change of substrate of 0.80 eV, against a bar of 0.40 and 1.71 for predicting no change", "least_change_taken_as_resolved": "0.8 eV"}}, "failed": {"a barrier's change between two metals on one substrate": "an error of 0.44 eV, against a bar of 0.40 and 0.38 for predicting no change", "work of separation": "an error in a change of 1.04 J/m², against a bar of 0.45 and 0.54 for predicting no change"}}, "known_limit": "Against measurements of liquid metals on crystals with a gap, this method's works of separation did worse than predicting no change. They are those of ideal, clean faces, and can be many times the measured ones, above all on diamond, SiC and nitrides.", "warnings": ["Nothing tests how far the two crystals would react in time, or whether this interface could be grown. Other faces, endings or oxygen contents can give very different values."], "caution": "Some of these results are doubtful; see the notes after them.", "substrate": {"formula": "InSe", "space_group": "P6_3/mmc", "lattice_lengths_A": [4.026, 4.026, 16.911], "face": "(0001)", "cells_in_the_ending": 1, "outer_planes_before_relaxing": "Se, In at 1.3 Å", "on_the_relaxed_bare_face": "each element's outermost atom lies at a depth of 0.0 Å for Se and 1.3 Å for In", "hse06_gap_eV": 1.12, "r2scan_rvv10_gap_without_spin_orbit_coupling_eV": 0.81, "spin_orbit_coupling_included": true, "bare_ionisation_energy_eV": 5.69, "bare_electron_affinity_eV": 4.57}, "film": {"formula": "Mg", "space_group": "P6_3/mmc", "lattice_lengths_A": [3.142, 3.142, 5.236], "face": "(0001)", "cells_in_the_ending": 1, "outer_planes_before_relaxing": "Mg, Mg at 2.6 Å", "note": "The lattice lengths are the unstrained crystal's, and the bare levels the strained film's.", "bare_work_function_eV": 3.83}, "fit": "12 cells of Mg(0001) on 7 of InSe(0001), with [1-100] along [5-4-10], in 98.2 Å² and 144 atoms; the film is strained by −2.1% and −2.1% in the plane and +1.1% along its normal", "values": {"electron_barrier_eV": -0.32, "hole_barrier_eV": 1.44, "work_of_separation_J_per_m2": 0.3, "shortest_distance_across_A": 2.86, "interface_dipole_eV": -0.42}, "standard_errors": {"electron_barrier_eV": 0.32, "hole_barrier_eV": 0.32, "interface_dipole_eV": 0.32}, "definitions": {"electron_barrier_eV": "The substrate's conduction edge less the Fermi level.", "hole_barrier_eV": "The Fermi level less the substrate's valence edge.", "work_of_separation_J_per_m2": "The energy to part the interface into two relaxed slabs, with the film still strained.", "shortest_distance_across_A": "The shortest distance between an atom of the substrate and one of the film.", "interface_dipole_eV": "How far joining raises the film's levels against the substrate's, from where a common vacuum level puts them.", "standard_errors": "Rough allowances for tied endings, a field in a slab, charge in r²SCAN's bands or a semimetal's gap on the k-mesh. They aren't statistical, and leave out the method's own error."}, "search": ["the learned potential PET-MAD, with D3's dispersion, relaxed 32 placings, and has a work of separation of 0.46 J/m² for this one", "InSe ends, before relaxing and in one cell of its face, in Se, In at 1.3 Å", "Mg ends, before relaxing and in one cell of its face, in Mg, Mg at 2.6 Å"], "other_endings": [], "bonding": "shortest distance across 2.86 Å (Mg–Se, the film's atom first); contacts within 1.17 times their covalent radii and 0.7 Å of both atoms' shortest: Mg–Se 3.1 per nm² at 2.86–3.05 Å", "structure": {"cell_A": [[-2.013, 10.459, 0.0], [-8.051, -6.973, 0.0], [0.0, 0.0, 50.4]], "symbols": "Se In In Se Se In In Se Se In In Se Se In In Se Se In In Se Se In In Se Se In In Se Se In In Se Se In In Se Se In In Se Se In In Se Se In In Se Se In In Se Se In In Se Se In In Se Se In In Se Se In In Se Se In In Se Se In In Se Se In In Se Se In In Se Mg Mg Mg Mg Mg Mg Mg Mg Mg Mg Mg Mg Mg Mg Mg Mg Mg Mg Mg Mg Mg Mg Mg Mg Mg Mg Mg Mg Mg Mg Mg Mg Mg Mg Mg Mg Mg Mg Mg Mg Mg Mg Mg Mg Mg Mg Mg Mg Mg Mg Mg Mg Mg Mg Mg Mg Mg Mg Mg Mg", "substrate_atoms": 84, "positions_from_the_learned_potential_A": [[-6.03, -1.16, 7.36], [-4.02, -2.32, 8.63], [-4.03, -2.32, 11.43], [-6.04, -1.16, 12.7], [-4.03, -2.32, 15.83], [-6.04, -1.16, 17.09], [-6.04, -1.16, 19.88], [-4.03, -2.32, 21.15], [-6.04, -1.16, 24.28], [-4.03, -2.32, 25.54], [-4.01, -2.37, 28.36], [-6.02, -1.2, 29.72], [-8.04, 2.33, 7.36], [-6.03, 1.17, 8.63], [-6.04, 1.16, 11.43], [-8.05, 2.32, 12.7], [-6.04, 1.16, 15.83], [-8.05, 2.32, 17.09], [-8.05, 2.32, 19.88], [-6.04, 1.16, 21.15], [-8.05, 2.32, 24.28], [-6.04, 1.16, 25.54], [-6.0, 1.13, 28.37], [-8.02, 2.3, 29.71], [-4.02, 2.33, 7.36], [-2.01, 1.17, 8.63], [-2.01, 1.16, 11.43], [-4.03, 2.32, 12.7], [-2.01, 1.16, 15.83], [-4.03, 2.32, 17.09], [-4.03, 2.32, 19.88], [-2.01, 1.16, 21.15], [-4.03, 2.32, 24.28], [-2.02, 1.16, 25.52], [-2.02, 1.11, 28.32], [-3.99, 2.28, 29.74], [-6.03, 5.82, 7.36], [-4.02, 4.66, 8.63], [-4.03, 4.65, 11.43], [-6.04, 5.81, 12.7], [-4.03, 4.65, 15.83], [-6.04, 5.81, 17.09], [-6.04, 5.81, 19.88], [-4.03, 4.65, 21.15], [-6.04, 5.81, 24.28], [-4.03, 4.65, 25.54], [-3.97, 4.61, 28.37], [-6.02, 5.77, 29.71], [-8.04, -4.64, 7.36], [-8.05, 4.66, 8.63], [-8.05, 4.65, 11.43], [-8.05, -4.65, 12.7], [-8.05, 4.65, 15.83], [-8.05, -4.65, 17.09], [-8.05, -4.65, 19.88], [-8.05, 4.65, 21.15], [-8.05, -4.65, 24.28], [-8.05, 4.65, 25.52], [-7.99, 4.6, 28.32], [-8.02, -4.68, 29.58], [-2.01, 5.82, 7.36], [-8.05, -2.32, 8.63], [-8.05, -2.32, 11.43], [-2.01, 5.81, 12.7], [-8.05, -2.32, 15.83], [-2.01, 5.81, 17.09], [-2.01, 5.81, 19.88], [-8.05, -2.32, 21.15], [-2.01, 5.81, 24.28], [-8.06, -2.32, 25.53], [-8.03, -2.31, 28.33], [-1.97, 5.77, 29.74], [-2.01, -1.16, 7.36], [-2.01, 8.14, 8.63], [-2.01, 8.13, 11.43], [-2.01, -1.16, 12.7], [-2.01, 8.13, 15.83], [-2.01, -1.16, 17.09], [-2.01, -1.16, 19.88], [-2.01, 8.13, 21.15], [-2.01, -1.16, 24.28], [-2.01, 8.13, 25.54], [-2.0, 8.11, 28.37], [-1.99, -1.18, 29.72], [-3.96, -1.29, 43.04], [-5.3, -2.45, 40.4], [-3.96, -1.29, 37.78], [-5.3, -2.45, 35.15], [-3.95, -1.28, 32.59], [-7.99, -4.78, 43.04], [-1.28, 1.03, 40.4], [-7.99, -4.78, 37.78], [-1.28, 1.04, 35.12], [-7.99, -4.77, 32.36], [-0.94, -0.71, 43.04], [-2.28, -1.87, 40.4], [-0.94, -0.71, 37.78], [-2.28, -1.85, 35.19], [-0.96, -0.71, 32.46], [-3.96, 6.84, 43.04], [-5.3, 5.68, 40.4], [-3.96, 6.84, 37.78], [-5.32, 5.69, 35.19], [-3.96, 6.85, 32.65], [-4.97, -4.19, 43.04], [-6.31, -5.36, 40.4], [-4.97, -4.19, 37.78], [-6.32, -5.35, 35.11], [-4.95, -4.2, 32.45], [-7.99, 3.36, 43.04], [-9.33, 2.2, 40.4], [-7.99, 3.36, 37.78], [-9.33, 2.2, 35.15], [-8.0, 3.33, 32.45], [-8.99, 0.45, 43.04], [-2.28, 6.26, 40.4], [-9.0, 0.45, 37.78], [-2.28, 6.25, 35.19], [-9.0, 0.44, 32.59], [-4.97, 3.94, 43.04], [-6.31, 2.78, 40.4], [-4.97, 3.94, 37.78], [-6.33, 2.78, 35.17], [-4.98, 3.94, 32.58], [-5.98, 1.03, 43.04], [-7.32, -0.13, 40.4], [-5.98, 1.03, 37.78], [-7.31, -0.14, 35.18], [-5.98, 1.03, 32.63], [-6.98, -1.87, 43.04], [-8.32, -3.03, 40.4], [-6.98, -1.87, 37.78], [-8.32, -3.04, 35.11], [-6.95, -1.86, 32.47], [-1.95, 4.52, 43.04], [-3.29, 3.36, 40.4], [-1.95, 4.52, 37.78], [-3.3, 3.36, 35.15], [-1.95, 4.54, 32.48], [-2.96, 1.62, 43.04], [-4.3, 0.45, 40.4], [-2.96, 1.62, 37.78], [-4.29, 0.47, 35.18], [-2.98, 1.64, 32.49]], "relaxed_positions_A": [[-6.03, -1.16, 7.36], [-4.02, -2.32, 8.63], [-4.03, -2.32, 11.43], [-6.04, -1.16, 12.7], [-4.03, -2.32, 15.83], [-6.04, -1.16, 17.09], [-6.04, -1.16, 19.88], [-4.03, -2.32, 21.15], [-6.04, -1.16, 24.28], [-4.02, -2.32, 25.54], [-4.02, -2.34, 28.33], [-6.04, -1.19, 29.67], [-8.04, 2.33, 7.36], [-6.03, 1.17, 8.63], [-6.04, 1.16, 11.43], [-8.05, 2.32, 12.7], [-6.04, 1.16, 15.83], [-8.05, 2.32, 17.09], [-8.05, 2.32, 19.88], [-6.04, 1.16, 21.15], [-8.05, 2.32, 24.28], [-6.04, 1.16, 25.55], [-6.01, 1.14, 28.34], [-8.03, 2.33, 29.65], [-4.02, 2.33, 7.36], [-2.01, 1.17, 8.63], [-2.01, 1.16, 11.43], [-4.03, 2.32, 12.7], [-2.01, 1.16, 15.83], [-4.03, 2.32, 17.09], [-4.03, 2.32, 19.88], [-2.01, 1.16, 21.15], [-4.03, 2.32, 24.28], [-2.01, 1.16, 25.53], [-2.02, 1.13, 28.3], [-4.0, 2.3, 29.68], [-6.03, 5.82, 7.36], [-4.02, 4.66, 8.63], [-4.03, 4.65, 11.43], [-6.04, 5.81, 12.7], [-4.03, 4.65, 15.83], [-6.04, 5.81, 17.09], [-6.04, 5.81, 19.88], [-4.03, 4.65, 21.15], [-6.04, 5.81, 24.28], [-4.03, 4.65, 25.55], [-3.99, 4.62, 28.34], [-6.04, 5.79, 29.65], [-8.04, -4.64, 7.36], [-8.05, 4.66, 8.63], [-8.05, 4.65, 11.43], [-8.05, -4.65, 12.7], [-8.05, 4.65, 15.83], [-8.05, -4.65, 17.09], [-8.05, -4.65, 19.88], [-8.05, 4.65, 21.15], [-8.05, -4.65, 24.28], [-8.05, 4.65, 25.52], [-8.01, 4.62, 28.29], [-8.03, -4.67, 29.56], [-2.01, 5.82, 7.36], [-8.05, -2.32, 8.63], [-8.05, -2.32, 11.43], [-2.01, 5.81, 12.7], [-8.05, -2.32, 15.83], [-2.01, 5.81, 17.09], [-2.01, 5.81, 19.88], [-8.05, -2.32, 21.15], [-2.01, 5.81, 24.28], [-8.05, -2.32, 25.53], [-8.04, -2.31, 28.3], [-1.99, 5.79, 29.67], [-2.01, -1.16, 7.36], [-2.01, 8.14, 8.63], [-2.01, 8.13, 11.43], [-2.01, -1.16, 12.7], [-2.01, 8.13, 15.83], [-2.01, -1.16, 17.09], [-2.01, -1.16, 19.88], [-2.01, 8.13, 21.15], [-2.01, -1.16, 24.28], [-2.01, 8.13, 25.54], [-2.0, 8.12, 28.34], [-1.99, -1.17, 29.66], [-3.97, -1.28, 43.17], [-5.31, -2.45, 40.53], [-3.97, -1.28, 37.91], [-5.3, -2.45, 35.27], [-3.96, -1.28, 32.68], [-8.0, -4.77, 43.17], [-1.28, 1.04, 40.53], [-8.0, -4.77, 37.91], [-1.27, 1.04, 35.24], [-7.99, -4.77, 32.42], [-0.95, -0.7, 43.17], [-2.29, -1.87, 40.53], [-0.95, -0.7, 37.91], [-2.27, -1.86, 35.29], [-0.96, -0.72, 32.53], [-3.97, 6.85, 43.17], [-5.31, 5.69, 40.53], [-3.97, 6.85, 37.91], [-5.32, 5.69, 35.3], [-3.96, 6.85, 32.71], [-4.98, -4.19, 43.17], [-6.32, -5.35, 40.53], [-4.98, -4.19, 37.91], [-6.32, -5.35, 35.23], [-4.96, -4.2, 32.52], [-8.0, 3.36, 43.17], [-9.34, 2.2, 40.53], [-8.0, 3.36, 37.91], [-9.32, 2.2, 35.26], [-8.0, 3.34, 32.5], [-9.0, 0.46, 43.17], [-2.29, 6.27, 40.53], [-9.0, 0.46, 37.91], [-2.28, 6.25, 35.29], [-9.0, 0.45, 32.66], [-4.98, 3.95, 43.17], [-6.32, 2.78, 40.53], [-4.98, 3.95, 37.91], [-6.32, 2.78, 35.3], [-4.98, 3.95, 32.67], [-5.98, 1.04, 43.17], [-7.32, -0.12, 40.53], [-5.98, 1.04, 37.91], [-7.31, -0.14, 35.29], [-5.98, 1.04, 32.7], [-6.99, -1.87, 43.17], [-8.33, -3.03, 40.53], [-6.99, -1.87, 37.91], [-8.32, -3.04, 35.24], [-6.96, -1.86, 32.53], [-1.96, 4.53, 43.17], [-3.3, 3.36, 40.53], [-1.96, 4.53, 37.91], [-3.29, 3.36, 35.28], [-1.95, 4.54, 32.56], [-2.96, 1.62, 43.17], [-4.3, 0.46, 40.53], [-2.96, 1.62, 37.91], [-4.29, 0.47, 35.3], [-2.98, 1.64, 32.56]], "largest_force_eV_per_A": 0.03}, "notes_on_the_results": {"warnings": ["The Fermi level has reached r²SCAN's own conduction band, whose carriers hold it back, so the barriers are less sure. The edges are read just behind the relaxed atoms.", "A negative barrier's size isn't reliable, since the edges were corrected after the charge had settled, and the k-mesh misses the band's extremum. It means that there is little or no barrier, and that the other is about the gap."]}, "run_times": ["structure search with the learned potential PET-MAD and D3 (144 atoms): 94 s on 16 vCPUs (Intel Xeon).", "r²SCAN+rVV10 potentials and edges of a bulk crystal in our DFT code (8 atoms): 8 s on 16 vCPUs (Intel Xeon).", "HSE06 band edges of a bulk crystal in our DFT code (8 atoms): 14 s on 16 vCPUs (Intel Xeon).", "r²SCAN+rVV10 relaxation of a slab in our DFT code, 3 runs (60 to 144 atoms): 29 to 490 s each on 16 vCPUs (Intel Xeon).", "r²SCAN+rVV10 single point of a slab in our DFT code, 3 runs (60 to 144 atoms): 63 to 419 s each on 16 vCPUs (Intel Xeon)."]}